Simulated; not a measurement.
{"formula": "SrTiSi3O9", "space_group": "P-6c2", "property": "elastic stiffness", "method": {"name": "r²SCAN, from the stresses under strains of about 1% with the atoms relaxed, at 0 K", "program": "dft", "known_error": "In our tests of r²SCAN on semiconductors and insulators without moments, the bulk modulus was typically 6% from the measured one (167 crystals), and the shear modulus 4%, mostly too high (57)."}, "notes": ["The constants are the independent ones, in Voigt's notation, with x along a and y in the plane of a and b.", "The first three moduli are a polycrystal's, as Hill's means of Reuss's and Voigt's bounds, and they give the sound speeds and the Debye temperature. The hydrostatic bulk modulus is a single crystal's, in the limit of zero pressure. The minimum conductivity is Cahill's estimate of what vibrations alone would carry in the same solid fully disordered, at high temperature, and isn't the crystal's.", "An elastically stable crystal can still have unstable vibrations.", "The remaining notes are on the crystal's structure and ground state.", "In a wide-gap oxide of Ti, V, Nb, Ta, Mo or W, the gap in r²SCAN is typically 0 to 15% below the measured edge of absorption, by our tests."], "structure": {"cell": {"a": 6.515, "c": 9.82}, "sites": [["Sr", "2a", 0, 0, 0], ["Ti", "2c", "1/3", "2/3", 0], ["Si", "6k", 0.4383, 0.0429, 0.25], ["O", "6k", 0.4104, 0.2791, 0.25], ["O", "12l", 0.0978, 0.4086, 0.1124]], "relaxed_in": "r²SCAN", "starting_structure": "a guess, made by putting other elements into a known structure and scaling its cell"}, "values": {"bulk_modulus_GPa": 122, "shear_modulus_GPa": 60.8, "young_modulus_GPa": 156, "poisson_ratio": 0.29, "elastically_stable": true, "elastic_constants_GPa": {"C11": 191, "C12": 66.6, "C13": 88.3, "C33": 242, "C44": 57.8}, "density_g_per_cm3": 3.35, "hydrostatic_bulk_modulus_GPa": 120, "bulk_modulus_bounds_GPa": [120, 123], "shear_modulus_bounds_GPa": [60.6, 61.0], "universal_anisotropy_index": 0.06, "bulk_over_shear_modulus": 2.0, "young_moduli_along_x_y_z_GPa": [152, 152, 182], "linear_compressibilities_along_x_y_z_per_TPa": [3.28, 3.28, 1.73], "longitudinal_sound_speed_km_per_s": 7.79, "transverse_sound_speed_km_per_s": 4.26, "mean_sound_speed_km_per_s": 4.75, "debye_temperature_K": 604, "minimum_lattice_thermal_conductivity_W_per_m_K": 1.7}, "ground_state": {"method": "r²SCAN", "program": "dft", "energy_above_hull_meV_per_atom": 8, "magnetic_order": "none"}, "run_times": {"this_property": ["r²SCAN relaxation in a fixed cell for the elastic constants, 5 runs (28 atoms, 75 k-points): from 10 s (1 step) to 42 s (6 steps) on 16 vCPUs (AMD EPYC), summing to 2.1 min."]}}